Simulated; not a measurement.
{"title": "F dissolved in WSi₂, between its sites and at its vacancies", "series": ["F in silicides, at vacancies", "F in silicides, between the sites", "Light impurities in WSi₂, at Si vacancies", "Light impurities in WSi₂, at W vacancies", "Light impurities in WSi₂, between the sites"], "method": "Plane-wave PAW DFT in VASP 6.6.1, in a neutral periodic cell of the ideal crystal, of fixed size, with no spin–orbit coupling. The supercells have no spin, though PBEsol tested the guest's main structures for a moment. The learned potentials PET-MAD-S 1.6 and PET-OMAD-S 1.0 proposed structures and shaped the optimiser's steps, and give none of the values. r²SCAN relaxed them with quicker settings: a coarse 2×2×2 k-mesh, a smearing of 0.2 eV, a cutoff of 400 eV, and softer PAW datasets, some with fewer semicore shells. Those also gave the guest's force constants, by central differences with the host held still. Its final energies are single points at 500 eV, with the recommended or harder datasets, on a 4×4×4 mesh in the coarse mesh's density (Harris's energy), extrapolated from a smearing of 0.1 eV to none. For those each structure was given any symmetry that it had within 0.1 Å, and stretched to those datasets' lattice, which was relaxed at 800 eV. r²SCAN+rVV10, PBEsol and RPBE gave single points at those structures on the coarse mesh, stretched to each one's own lattice (for r²SCAN+rVV10 only to first order, by the pressure), and take r²SCAN's correction for the mesh and its force constants. Each relaxed its own gases and elements.", "search": "Each potential relaxed the guest from starts all over the crystal and within 2.8 Å of each vacancy, and shook the lowest forms. Forms with a neighbour of another element in the vacancy, and the guest at that neighbour's site, were also sought. r²SCAN screened the unlike low ones by single points, and relaxed the likeliest. A lower form can be missed, and the guest meets no other defect or guest. Twenty random cases were searched again, harder and from another seed but with the same potentials. They gave no lower interstitial, and one trap that was 0.04 eV lower. ", "definitions": "A solution energy is that of putting one guest atom in the crystal, in the lowest form found, and is positive where that costs energy. It's static unless it has the zero-point energies, of the guest and the gas alone. At a vacancy the guest may take the empty site or lie beside it, and the removed atom joins its own pure element (diamond-cubic Si; body-centred cubic W), so those energies are lower in a crystal that is poor in that element, and the sites are not for one equilibrium. A binding energy is that gained when an interstitial guest meets a vacancy that is already there. A solubility is the guests per host atom in equilibrium with 1 bar of each named gas, for an ideal gas and guests that don't meet. Above about −2 it only says how far the guest's activity must fall for the solution to be dilute, and any compound that the guest forms with the host would cap it. Values at a temperature count the guest's own harmonic vibrations and its equivalent places, but not the host's vibrations, expansion, melting or changes of phase, which can be worth a decade or two. A relaxation volume is the defect's swelling of the crystal at a fixed shape: the rise in the cell's pressure times its volume, over the bulk modulus for an even scaling of the perfect crystal. A free crystal's can differ much where the crystal is anisotropic or its atoms shift under pressure, and a small one even in sign. The strain energy is roughly what the even swelling would release, and hasn't been taken off.", "known_errors": "We found no sound measurement for this sort of guest and host, so these values are unchecked. In tests, a still finer mesh moved solution and binding energies by up to 0.07 eV (6%) in eight cases, harder datasets at 600 eV by up to 0.04 eV (1%) in six, and a self-consistent density moved five solution energies by up to 0.03 eV (1%). Seventeen metals' vacancies were within 3% of a second program's. The fine mesh's own correction can be 0.6 eV (20 to 60%), so the other methods, which borrow it, aren't wholly independent. The cell's size wasn't tested. Relaxation volumes come from the coarse mesh, and were up to 12% off for five interstitials, and probably about 20% for copper's vacancy, though one doubtful test gave 50%.", "doubts": ["Some of these results are doubtful; see the notes after them."], "host": {"name": "WSi₂", "structure": "tetragonal MoSi₂ type", "space_group": "I4/mmm (139)", "r²SCAN lattice constants, Å": [3.213, 3.213, 7.805], "r²SCAN bulk modulus, under a uniform stretch with no relaxation, GPa": 238, "supercell": "192 sites, about 15 Å or more from their images", "formation energy, eV per atom": {"r²SCAN": -0.3, "r²SCAN+rVV10": -0.33, "PBEsol": -0.45, "RPBE": -0.31}, "r²SCAN mean Bader charges, e": {"W": 0.08, "Si": -0.04}}, "forms": {"as an interstitial": {"solution energy, eV": {"from F₂ gas": {"static": {"r²SCAN": 2.83, "r²SCAN+rVV10": 2.81, "PBEsol": 2.92, "RPBE": 3.2}, "with zero-point energies": {"r²SCAN": 2.87, "r²SCAN+rVV10": 2.86, "PBEsol": 2.97, "RPBE": 3.24}}, "from HF, leaving H₂": {"static": {"r²SCAN": 5.65, "r²SCAN+rVV10": 5.63, "PBEsol": 5.72, "RPBE": 5.89}, "with zero-point energies": {"r²SCAN": 5.61, "r²SCAN+rVV10": 5.59, "PBEsol": 5.69, "RPBE": 5.86}}}, "agreement": "r²SCAN, r²SCAN+rVV10, PBEsol and RPBE put the static solution energy from F₂ gas from 2.81 to 3.20 eV, a spread of 14% of r²SCAN's value.", "log₁₀ of the solubility in this form": {"under F₂": {"100 °C": {"r²SCAN": -42.9, "r²SCAN+rVV10": -42.7, "PBEsol": -44.0, "RPBE": -47.6}, "400 °C": {"r²SCAN": -25.6, "r²SCAN+rVV10": -25.5, "PBEsol": -26.2, "RPBE": -28.1}, "800 °C": {"r²SCAN": -17.5, "r²SCAN+rVV10": -17.4, "PBEsol": -17.8, "RPBE": -19.0}}, "under HF and H₂": {"100 °C": {"r²SCAN": -80.4, "r²SCAN+rVV10": -80.1, "PBEsol": -81.1, "RPBE": -83.3}, "400 °C": {"r²SCAN": -46.5, "r²SCAN+rVV10": -46.3, "PBEsol": -46.9, "RPBE": -48.1}, "800 °C": {"r²SCAN": -30.7, "r²SCAN+rVV10": -30.6, "PBEsol": -30.9, "RPBE": -31.7}}}, "r²SCAN's lowest form": {"form": "The guest lies 0.93 Å from the nearest site, which is one of Si.", "guest's nearest atoms' distances, Å": {"Si": [1.57], "W": [1.98]}, "guest's Bader charge, e": -0.97, "guest's Bader volume, Å³": 8.2, "quanta of the guest's vibrations, meV": [20, 20, 110], "relaxation volume, Å³": 16.6, "strain energy of the fixed cell, eV": 0.08, "atoms around the guest (x y z from it, Å)": "Si 0.00 0.00 1.57; W 0.00 0.00 -1.98; Si 1.73 -1.73 -0.41; Si 1.73 1.73 -0.41; Si -1.73 1.73 -0.41; Si -1.73 -1.73 -0.41; W 1.64 -1.64 2.28; W 1.64 1.64 2.28; W -1.64 -1.64 2.28; W -1.64 1.64 2.28; Si 3.18 0.00 0.94; Si -3.18 0.00 0.94; Si 0.00 3.18 0.94; Si 0.00 -3.18 0.94"}, "other low forms": [{"static energy over that form, eV": {"r²SCAN": 0.13, "r²SCAN+rVV10": 0.09, "PBEsol": -0.04, "RPBE": 0.0}, "in r²SCAN": {"form": "The guest lies 1.04 Å from the nearest site, which is one of Si.", "guest's nearest atoms' distances, Å": {"Si": [1.69], "W": [2.14, 2.14]}, "guest's Bader charge, e": -0.97, "guest's Bader volume, Å³": 7.8, "quanta of the guest's vibrations, meV": [42, 53, 64], "relaxation volume, Å³": 14.0, "strain energy of the fixed cell, eV": 0.06, "atoms around the guest (x y z from it, Å)": "Si 0.00 -1.58 0.60; W 1.78 0.69 -0.97; W -1.78 0.69 -0.97; Si 0.00 2.41 0.39; Si 0.00 -0.99 -2.28; Si 1.69 0.68 1.75; Si -1.69 0.68 1.75; Si 0.00 2.19 -2.16; W 0.00 -0.99 3.00; W 1.63 -2.59 -0.93; W -1.63 -2.59 -0.93; Si 3.21 -0.97 0.38; Si -3.21 -0.97 0.38"}}]}, "at the Si vacancy": {"lone vacancy's formation energy, eV": {"r²SCAN": 1.92, "r²SCAN+rVV10": 2.06, "PBEsol": 2.23, "RPBE": 1.74}, "solution energy, with the making of the vacancy, eV": {"from F₂ gas": {"static": {"r²SCAN": 0.49, "r²SCAN+rVV10": 0.51, "PBEsol": 0.86, "RPBE": 0.82}, "with zero-point energies": {"r²SCAN": 0.51, "r²SCAN+rVV10": 0.52, "PBEsol": 0.87, "RPBE": 0.83}}, "from HF, leaving H₂": {"static": {"r²SCAN": 3.32, "r²SCAN+rVV10": 3.33, "PBEsol": 3.66, "RPBE": 3.51}, "with zero-point energies": {"r²SCAN": 3.25, "r²SCAN+rVV10": 3.26, "PBEsol": 3.59, "RPBE": 3.45}}}, "binding energy, eV": {"static": {"r²SCAN": 4.25, "r²SCAN+rVV10": 4.36, "PBEsol": 4.3, "RPBE": 4.13}, "with zero-point energies": {"r²SCAN": 4.28, "r²SCAN+rVV10": 4.39, "PBEsol": 4.33, "RPBE": 4.15}}, "agreement": "r²SCAN, r²SCAN+rVV10, PBEsol and RPBE put the static binding energy from 4.13 to 4.36 eV, a spread of 5% of r²SCAN's value.", "log₁₀ of the vacancies per host atom that would trap half of the guests": {"100 °C": {"r²SCAN": -58.0, "r²SCAN+rVV10": -59.4, "PBEsol": -58.4, "RPBE": -55.9}, "400 °C": {"r²SCAN": -32.2, "r²SCAN+rVV10": -33.0, "PBEsol": -32.4, "RPBE": -31.0}, "800 °C": {"r²SCAN": -20.3, "r²SCAN+rVV10": -20.7, "PBEsol": -20.3, "RPBE": -19.4}}, "in r²SCAN": {"form": "The guest is on a site of Si, 0.54 Å from its centre.", "guest's nearest atoms' distances, Å": {"W": [2.13], "Si": [2.47, 2.47, 2.47, 2.47]}, "guest's Bader charge, e": -0.79, "guest's Bader volume, Å³": 9.4, "quanta of the guest's vibrations, meV": [23, 23, 51], "relaxation volume, Å³": 1.7, "strain energy of the fixed cell, eV": 0.0, "atoms around the guest (x y z from it, Å)": "W 0.00 0.00 -2.13; Si 1.66 -1.66 -0.78; Si 1.66 1.66 -0.78; Si -1.66 1.66 -0.78; Si -1.66 -1.66 -0.78; Si 0.00 0.00 3.00; W 1.66 -1.66 1.87; W 1.66 1.66 1.87; W -1.66 -1.66 1.87; W -1.66 1.66 1.87; Si 0.00 3.13 0.55; Si 0.00 -3.13 0.55; Si 3.13 0.00 0.55; Si -3.13 0.00 0.55"}}, "at the W vacancy": {"lone vacancy's formation energy, eV": {"r²SCAN": 3.23, "r²SCAN+rVV10": 3.31, "PBEsol": 3.13, "RPBE": 2.85}, "solution energy, with the making of the vacancy, eV": {"from F₂ gas": {"static": {"r²SCAN": 1.48, "r²SCAN+rVV10": 1.47, "PBEsol": 1.59, "RPBE": 1.7}, "with zero-point energies": {"r²SCAN": 1.51, "r²SCAN+rVV10": 1.51, "PBEsol": 1.62, "RPBE": 1.74}}, "from HF, leaving H₂": {"static": {"r²SCAN": 4.3, "r²SCAN+rVV10": 4.29, "PBEsol": 4.39, "RPBE": 4.4}, "with zero-point energies": {"r²SCAN": 4.25, "r²SCAN+rVV10": 4.24, "PBEsol": 4.34, "RPBE": 4.35}}}, "binding energy, eV": {"static": {"r²SCAN": 4.58, "r²SCAN+rVV10": 4.65, "PBEsol": 4.47, "RPBE": 4.34}, "with zero-point energies": {"r²SCAN": 4.59, "r²SCAN+rVV10": 4.66, "PBEsol": 4.48, "RPBE": 4.36}}, "agreement": "r²SCAN, r²SCAN+rVV10, PBEsol and RPBE put the static binding energy from 4.34 to 4.65 eV, a spread of 7% of r²SCAN's value.", "log₁₀ of the vacancies per host atom that would trap half of the guests": {"100 °C": {"r²SCAN": -62.3, "r²SCAN+rVV10": -63.2, "PBEsol": -60.5, "RPBE": -58.7}, "400 °C": {"r²SCAN": -34.6, "r²SCAN+rVV10": -35.1, "PBEsol": -33.5, "RPBE": -32.5}, "800 °C": {"r²SCAN": -21.7, "r²SCAN+rVV10": -22.0, "PBEsol": -21.0, "RPBE": -20.4}}, "in r²SCAN": {"form": "The guest lies 1.18 Å from the nearest site, which is one of W. Site with no atom of its own within 0.7 Å: W (1.2 Å from the guest).", "guest's nearest atoms' distances, Å": {"Si": [1.68]}, "guest's Bader charge, e": -0.94, "guest's Bader volume, Å³": 9.9, "quanta of the guest's vibrations, meV": [31, 31, 67], "relaxation volume, Å³": 3.7, "strain energy of the fixed cell, eV": 0.0, "atoms around the guest (x y z from it, Å)": "Si 0.00 0.00 -1.68; Si 1.71 -1.71 -0.08; Si 1.71 1.71 -0.08; Si -1.71 1.71 -0.08; Si -1.71 -1.71 -0.08; Si 1.55 1.55 2.41; Si 1.55 -1.55 2.41; Si -1.55 -1.55 2.41; Si -1.55 1.55 2.41; W 0.00 3.22 1.18; W 0.00 -3.22 1.18; W 3.22 0.00 1.18; W -3.22 0.00 1.18; Si 0.00 -3.20 -1.42; Si 0.00 3.20 -1.42; Si 3.20 0.00 -1.42; Si -3.20 0.00 -1.42"}}}, "notes_on_the_results": {"doubts": ["Vacancies' energies converge slowly with the cell's size in MoSi₂ and WSi₂. "]}, "run_times": ["a perfect crystal, relaxed in r²SCAN in VASP, 4 runs (1 to 3 atoms): 74 to 657 s each on 32 vCPUs (AMD EPYC, Intel Xeon).", "a perfect crystal, relaxed in PBEsol in VASP, 3 runs (1 to 3 atoms): 35 to 256 s each on 32 vCPUs (AMD EPYC).", "a perfect crystal, relaxed in RPBE in VASP, 3 runs (1 to 3 atoms): 33 to 394 s each on 32 vCPUs (AMD EPYC, Intel Xeon).", "a perfect crystal, relaxed in r²SCAN+rVV10 in VASP, 3 runs (1 to 3 atoms): 73 to 430 s each on 32 vCPUs (AMD EPYC).", "a reference gas, relaxed in r²SCAN in VASP, with its vibrations, 3 runs (2 atoms): 197 to 355 s each on 16 vCPUs (AMD EPYC, Intel Xeon).", "a reference gas, relaxed in PBEsol in VASP, with its vibrations, 3 runs (2 atoms): 142 to 195 s each on 16 vCPUs (AMD EPYC, Intel Xeon).", "a reference gas, relaxed in RPBE in VASP, with its vibrations, 3 runs (2 atoms): 90 to 153 s each on 16 vCPUs (AMD EPYC).", "a reference gas, relaxed in r²SCAN+rVV10 in VASP, with its vibrations, 3 runs (2 atoms): 550 to 829 s each on 16 vCPUs (AMD EPYC).", "single points in r²SCAN and r²SCAN+rVV10 in VASP, with Bader charges by critic2, and r²SCAN's levels on the fine mesh, 12 runs (191 to 193 atoms): 6,140 to 11,574 s each on 32 vCPUs (AMD EPYC, Intel Xeon).", "a PBEsol single point in VASP, on the coarse mesh, 12 runs (191 to 193 atoms): 1,476 to 4,188 s each on 16 vCPUs (AMD EPYC, Intel Xeon).", "a RPBE single point in VASP, on the coarse mesh, 12 runs (191 to 193 atoms): 1,420 to 3,542 s each on 16 vCPUs (AMD EPYC, Intel Xeon).", "a search for forms and paths with the learned potential PET-MAD-S 1.6, which only proposes structures (193 atoms): 3,048 s on 8 vCPUs (AMD EPYC).", "a search for forms and paths with the learned potential PET-OMAD-S 1.0, which only proposes structures (193 atoms): 1,630 s on 8 vCPUs (Intel Xeon).", "the choice of the next runs, with any further paths from the learned potential PET-MAD-S 1.6, 9 runs: 2 to 1,289 s each on 4 vCPUs (AMD EPYC, Intel Xeon).", "a r²SCAN single point in VASP, to screen a proposed structure, 22 runs (191 to 193 atoms): 1,180 to 3,013 s each on 16 vCPUs (AMD EPYC, Intel Xeon).", "a r²SCAN relaxation in VASP, with the guest's force constants, 5 runs (192 to 193 atoms): 6,011 to 11,209 s each on 32 vCPUs (AMD EPYC, Intel Xeon).", "a r²SCAN search for a saddle in VASP, with the guest's force constants and a descent to its ends, 6 runs (193 atoms): 6,613 to 43,826 s each on 32 vCPUs (AMD EPYC, Intel Xeon).", "a r²SCAN search for a saddle in VASP, from an elastic band, with the guest's force constants and a descent to its ends (193 atoms): 16,345 s on 32 vCPUs (AMD EPYC).", "PBEsol single points in VASP, with and without spin, 4 runs (192 to 193 atoms): 4,073 to 6,072 s each on 16 vCPUs (AMD EPYC, Intel Xeon).", "a search for single sites' forms with the learned potential PET-MAD-S 1.6, which only proposes structures, 2 runs (191 atoms): 681 to 781 s each on 4 vCPUs (AMD EPYC).", "a search for single sites' forms with the learned potential PET-OMat-S 1.0, which only proposes structures, 2 runs (191 atoms): 426 to 678 s each on 4 vCPUs (AMD EPYC).", "a r²SCAN relaxation in VASP, 2 runs (191 atoms): 2,045 to 2,592 s each on 32 vCPUs (AMD EPYC).", "a search for the guest's forms at a vacancy with the learned potential PET-MAD-S 1.6, which only proposes structures, 4 runs (192 atoms): 350 to 628 s each on 8 vCPUs (AMD EPYC, Intel Xeon).", "a search for the guest's forms at a vacancy with the learned potential PET-OMAD-S 1.0, which only proposes structures, 2 runs (192 atoms): 260 to 616 s each on 8 vCPUs (Intel Xeon)."]}